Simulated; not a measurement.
{"subject": "Diffusion of the Si vacancy along the (131) twin boundary of TiSi2 (C54)", "series": ["Vacancies, alone or with a guest, diffusing along the (131) twin boundary of TiSi2 (C54), in which the moving element changes", "Diffusion of the Si vacancy along grain boundaries of TiSi2 (C54), in which the boundary changes"], "method": "Plane-wave PAW r²SCAN, at a cutoff of 360 eV, with no spin–orbit coupling, zero-point energy, tunnelling or entropy. The periodic cell has 144 sites and one defect, 8.3 Å from its images. Its size is fixed, as are the atoms at its second boundary, 13.7 Å away. The perfect crystal's cell has 96 sites, and meshes that are about as dense. A learned potential proposed the defect's forms and the hops between them, some of several atoms at once, within about 4.5 Å of the boundary. An optimiser of ours then relaxed on r²SCAN's forces the forms that might be lowest, and the forms and saddles of the lowest routes, aiming at 0.03 eV/Å, on 5 k-points and with a Gaussian smearing of 0.25 eV. Those runs had no spin. Each relaxed hop was traced from end to end, in steps that move no atom by more than about 1 Å, so a short one may have no points but its ends and its top. No frequencies were calculated. Each energy is a single point on 27 k-points, with a search for lower electronic states, extrapolated from a smearing of 0.15 eV. There the program solves a few k-points and interpolates to the rest, and the search's trials take a coarser mesh. The other methods are such single points on r²SCAN's deciding structures, on 27 k-points, scaled to their own volume of TiSi2: PBEsol (330 eV, lengths × 0.996) and RPBE (330 eV, lengths × 1.0114). Lengths, charges and moments are r²SCAN's. A route is a chain of hops that carries the defect on without end, at least partly along the named direction, and its migration barrier is its highest point over that defect's lowest form. Either element could hop into the vacancy, making antisites near it (up to three in the search's starts), so the defect is any such group that lacks one Si atom, and it travels whole. Routes that need a second vacancy are left out. The clean boundary has the crystal's composition, and a strongly bound defect may mean that a real one doesn't. Each migration barrier counts from the lowest state in its own cell, so where the boundary binds the mover it can have a higher one than the crystal and still carry more.", "known_errors": "In random cases without a gap, a second search, twice as hard and on another potential, changed the easiest direction's value by 0.03 eV on average (2% of the mean value), and by over 0.1 eV in 4 of 32, and the other direction's by 0.02 eV on average (1% of the mean value), and by over 0.1 eV in 3 of 32. In tests, mostly of metals' grain boundaries, a new search in a cell of about twice the area changed the easiest direction's value by 0.15 eV on average (8% of the mean value), and by over 0.1 eV in 7 of 12, and the other direction's by 0.13 eV on average (6% of the mean value), and by over 0.1 eV in 3 of 11. One ordered boundary or interface at 0 K isn't a real one, which is more disordered and has many routes. ", "lab_check": "Too few measurements could be compared to pass or fail our migration barriers in conducting compounds. The mean error of r²SCAN was 1.56 eV for 3 loosely measured activation energies of guests in films of TiN (205% of their size, with all of ours too high). Such measurements disagree widely, and a film may have open gaps between its grains.", "clean_boundary": {"method": "r²SCAN", "crystal": "C54", "disorientation_deg": 66.71, "energy_J_m2": 0.543, "excess_volume_A": -0.03, "work_of_separation_J_m2": 3.09, "roomiest_hole_radius_A": 1.89, "roomiest_hole_radius_in_the_bulk_A": 1.74, "repeat_in_coincidence_cells": 1, "found_by": "A search of 1,175 trials on interatomic potentials, ranked by the learned PET-MAD, varied the grains' slide, the boundary's number of atoms and its repeat, at the crystal's composition. r²SCAN relaxed the lowest candidates, and this is the lowest of those that ended soundly, or the simplest that ties with it."}, "in_the_perfect_crystal": [{"defect": "the Si vacancy", "searched": {"PET-MAD": {"starts": 250, "forms": 206, "paths": 24}, "r²SCAN": {"forms": 7, "paths": 1}}, "forms": [{"form": "A", "emptiest_Si_site_before_it_was_emptied": {"neighbours_A": {"Si": [2.52, 2.52, 2.67, 2.79, 2.79, 3.19, 3.19, 3.19, 3.19], "Ti": [2.55, 2.55, 2.74, 2.74, 2.78]}, "next_atom_beyond_those_A": 4.18, "Voronoi_volume_A3": 13.9}, "nearest_atom_to_that_site_now_A": 2.52, "over_the_lowest_form_eV": {"r²SCAN": 0.0}}, {"form": "B", "antisites": ["Ti on Si, 2.8 Å from the empty site"], "element_of_the_empty_site": "Ti", "emptiest_Ti_site_before_it_was_emptied": {"neighbours_A": {"Si": [2.55, 2.55, 2.55, 2.55, 2.74, 2.74, 2.74, 2.74, 2.78, 2.78], "Ti": [3.19, 3.19, 3.19, 3.19]}, "next_atom_beyond_those_A": 4.18, "Voronoi_volume_A3": 14.0}, "nearest_atom_to_that_site_now_A": 2.24, "over_the_lowest_form_eV": {"r²SCAN": 1.74}}, {"form": "C", "antisites": ["Ti on Si, 2.7 Å from the empty site"], "element_of_the_empty_site": "Ti", "emptiest_Ti_site_before_it_was_emptied": {"neighbours_A": {"Si": [2.55, 2.55, 2.55, 2.55, 2.74, 2.74, 2.74, 2.74, 2.78, 2.78], "Ti": [3.19, 3.19, 3.19, 3.19]}, "next_atom_beyond_those_A": 4.18, "Voronoi_volume_A3": 14.0}, "nearest_atom_to_that_site_now_A": 2.36, "over_the_lowest_form_eV": {"r²SCAN": 1.93}}, {"form": "D", "antisites": ["Ti on Si, 4.2 Å from the empty site"], "element_of_the_empty_site": "Ti", "emptiest_Ti_site_before_it_was_emptied": {"neighbours_A": {"Si": [2.55, 2.55, 2.55, 2.55, 2.74, 2.74, 2.74, 2.74, 2.78, 2.78], "Ti": [3.19, 3.19, 3.19, 3.19]}, "next_atom_beyond_those_A": 4.18, "Voronoi_volume_A3": 14.0}, "nearest_atom_to_that_site_now_A": 2.41, "over_the_lowest_form_eV": {"r²SCAN": 2.28}}, {"form": "E", "antisites": ["Si on Ti, 2.7 Å from the empty site"], "atoms_between_sites": ["Ti"], "element_of_the_empty_site": "Si", "emptiest_Si_site_before_it_was_emptied": {"neighbours_A": {"Si": [2.52, 2.52, 2.67, 2.79, 2.79, 3.19, 3.19, 3.19, 3.19], "Ti": [2.55, 2.55, 2.74, 2.74, 2.78]}, "next_atom_beyond_those_A": 4.18, "Voronoi_volume_A3": 13.9}, "nearest_atom_to_that_site_now_A": 1.78, "host_atoms_well_off_their_sites": 1, "over_the_lowest_form_eV": {"r²SCAN": 2.68}}, {"form": "F", "antisites": ["Si on Ti, 5.5 Å from the empty site"], "atoms_between_sites": ["Si", "Si", "Si", "Ti"], "element_of_the_empty_site": "Si", "emptiest_Si_site_before_it_was_emptied": {"neighbours_A": {"Si": [2.52, 2.52, 2.67, 2.79, 2.79, 3.19, 3.19, 3.19, 3.19], "Ti": [2.55, 2.55, 2.74, 2.74, 2.78]}, "next_atom_beyond_those_A": 4.18, "Voronoi_volume_A3": 13.9}, "nearest_atom_to_that_site_now_A": 1.53, "host_atoms_well_off_their_sites": 4, "over_the_lowest_form_eV": {"r²SCAN": 2.68}}], "main_hops": [{"hop": 1, "between_forms": ["A", "A"], "atoms_that_move_A": [["Si", 2.64]], "Si_at_the_top": {"neighbours_A": {"Si": [2.3, 2.41], "Ti": [2.5, 2.52, 2.55, 2.71]}, "next_atom_beyond_those_A": 3.17, "Voronoi_volume_A3": 16.7, "Bader_charge_e": -0.75}, "top_over_its_two_ends_eV": {"r²SCAN": [0.39, 0.39]}, "top_over_the_lowest_form_eV": {"r²SCAN": 0.39}}], "lowest_route_in_any_direction": {"hops_in_a_repeat": 2, "repeat_A": 4.78, "highest_hop": 1, "migration_barrier_eV": {"r²SCAN": 0.39, "PBEsol": 0.48, "RPBE": 0.41}}}], "at_the_boundary": [{"defect": "the Si vacancy", "searched": {"PET-MAD": {"starts": 801, "forms": 262, "paths": 145}, "r²SCAN": {"forms": 8, "paths": 5, "further_tops_looked_at": 5}}, "forms": [{"form": "A", "emptiest_Si_site_before_it_was_emptied": {"height_A": 1.54, "neighbours_A": {"Si": [2.42, 2.61, 2.92, 2.94, 2.96], "Ti": [2.49, 2.51, 2.57, 2.62, 2.69]}, "next_atom_beyond_those_A": 3.13, "Voronoi_volume_A3": 14.0}, "nearest_atom_to_that_site_now_A": 2.12, "over_the_lowest_form_eV": {"r²SCAN": 0.0}}, {"form": "B", "emptiest_Si_site_before_it_was_emptied": {"height_A": 0.45, "neighbours_A": {"Si": [2.45, 2.54, 2.56, 2.61, 2.94, 2.98], "Ti": [2.57, 2.67, 2.69, 2.73]}, "next_atom_beyond_those_A": 3.15, "Voronoi_volume_A3": 14.1}, "nearest_atom_to_that_site_now_A": 2.3, "over_the_lowest_form_eV": {"r²SCAN": 0.04}}, {"form": "C", "emptiest_Si_site_before_it_was_emptied": {"height_A": 0.4, "neighbours_A": {"Si": [2.51, 2.68, 2.72, 2.98, 3.13], "Ti": [2.52, 2.59, 2.6, 2.62, 2.71, 2.74]}, "next_atom_beyond_those_A": 3.17, "Voronoi_volume_A3": 14.1}, "nearest_atom_to_that_site_now_A": 2.44, "over_the_lowest_form_eV": {"r²SCAN": 0.11}}, {"form": "D", "emptiest_Si_site_before_it_was_emptied": {"height_A": 0.92, "neighbours_A": {"Si": [2.45, 2.53, 2.54, 2.76, 2.92], "Ti": [2.51, 2.55, 2.65, 2.81]}, "next_atom_beyond_those_A": 3.17, "Voronoi_volume_A3": 14.2}, "nearest_atom_to_that_site_now_A": 2.3, "over_the_lowest_form_eV": {"r²SCAN": 0.42}}, {"form": "E", "emptiest_Si_site_before_it_was_emptied": {"height_A": 3.66, "neighbours_A": {"Si": [2.51, 2.53, 2.61, 2.64, 2.76], "Ti": [2.55, 2.57, 2.69, 2.77, 2.78]}, "next_atom_beyond_those_A": 3.17, "Voronoi_volume_A3": 13.7}, "nearest_atom_to_that_site_now_A": 1.49, "host_atoms_well_off_their_sites": 1, "over_the_lowest_form_eV": {"r²SCAN": 0.49}}, {"form": "F", "emptiest_Si_site_before_it_was_emptied": {"height_A": 1.42, "neighbours_A": {"Si": [2.44, 2.5, 2.53, 2.58], "Ti": [2.62, 2.63, 2.64, 2.68]}, "next_atom_beyond_those_A": 2.96, "Voronoi_volume_A3": 13.8}, "nearest_atom_to_that_site_now_A": 2.43, "over_the_lowest_form_eV": {"r²SCAN": 0.69}}, {"form": "G", "emptiest_Si_site_before_it_was_emptied": {"height_A": 2.73, "neighbours_A": {"Si": [2.51, 2.52, 2.68, 2.72, 2.8, 3.08, 3.17, 3.17, 3.18], "Ti": [2.54, 2.59, 2.72, 2.75, 2.78]}, "next_atom_beyond_those_A": 4.15, "Voronoi_volume_A3": 13.8}, "nearest_atom_to_that_site_now_A": 2.45, "over_the_lowest_form_eV": {"r²SCAN": 0.81}}, {"form": "H", "emptiest_Si_site_before_it_was_emptied": {"height_A": 1.75, "neighbours_A": {"Si": [2.44, 2.5, 2.56, 2.76, 2.84], "Ti": [2.55, 2.57, 2.66, 2.7, 2.9]}, "next_atom_beyond_those_A": 3.24, "Voronoi_volume_A3": 13.8}, "nearest_atom_to_that_site_now_A": 2.33, "over_the_lowest_form_eV": {"r²SCAN": 1.04}}], "main_hops": [{"hop": 1, "between_forms": ["B", "D"], "atoms_that_move_A": [["Si", 2.15]], "Si_at_the_top": {"height_A": 0.69, "neighbours_A": {"Ti": [2.44, 2.46, 3.02], "Si": [2.48, 2.64, 2.72, 2.8, 2.87]}, "next_atom_beyond_those_A": 3.3, "Voronoi_volume_A3": 17.1, "Bader_charge_e": -0.46}, "top_over_its_two_ends_eV": {"r²SCAN": [0.61, 0.23]}, "top_over_the_lowest_form_eV": {"r²SCAN": 0.66}}, {"hop": 2, "between_forms": ["A", "B"], "atoms_that_move_A": [["Si", 2.74]], "Si_at_the_top": {"height_A": 0.4, "neighbours_A": {"Si": [2.28, 2.34, 2.48], "Ti": [2.5, 2.51, 2.7]}, "next_atom_beyond_those_A": 3.2, "Voronoi_volume_A3": 16.3, "Bader_charge_e": -0.68}, "top_over_its_two_ends_eV": {"r²SCAN": [1.02, 0.98]}, "top_over_the_lowest_form_eV": {"r²SCAN": 1.02}}, {"hop": 3, "between_forms": ["B", "D"], "atoms_that_move_A": [["Si", 2.59]], "Si_at_the_top": {"height_A": 0.56, "neighbours_A": {"Ti": [2.49, 2.68], "Si": [2.53, 2.6, 2.61, 2.81, 3.02]}, "next_atom_beyond_those_A": 3.14, "Voronoi_volume_A3": 17.7, "Bader_charge_e": -0.39}, "top_over_its_two_ends_eV": {"r²SCAN": [1.08, 0.7]}, "top_over_the_lowest_form_eV": {"r²SCAN": 1.13}}, {"hop": 4, "between_forms": ["A", "H"], "atoms_that_move_A": [["Si", 2.61], ["Si", 2.04]], "Si_at_the_top": {"height_A": 2.03, "neighbours_A": {"Si": [2.32, 2.39], "Ti": [2.47, 2.51, 2.55, 2.76]}, "next_atom_beyond_those_A": 3.08, "Voronoi_volume_A3": 16.2, "Bader_charge_e": -0.72}, "top_over_its_two_ends_eV": {"r²SCAN": [1.29, 0.25]}, "top_over_the_lowest_form_eV": {"r²SCAN": 1.29}}, {"hop": 5, "between_forms": ["H", "B"], "atoms_that_move_A": [["Si", 2.6]], "Si_at_the_top": {"height_A": 0.29, "neighbours_A": {"Ti": [2.48, 2.53, 3.08], "Si": [2.59, 2.67, 2.68, 2.8, 2.86, 3.05, 3.1]}, "next_atom_beyond_those_A": 3.41, "Voronoi_volume_A3": 16.9, "Bader_charge_e": -0.38}, "top_over_its_two_ends_eV": {"r²SCAN": [0.28, 1.28]}, "top_over_the_lowest_form_eV": {"r²SCAN": 1.32}}], "lowest_route_along_[10-1]": {"hops_in_a_repeat": 2, "repeat_A": {"[10-1]": 4.88, "normal to [10-1]": 0.0}, "highest_hop": 3, "migration_barrier_eV": {"r²SCAN": 1.13, "PBEsol": 0.99, "RPBE": 0.99}}, "lowest_route_along_the_normal_to_[10-1]": {"hops_in_a_repeat": 3, "repeat_A": {"[10-1]": 1.38, "normal to [10-1]": 7.48}, "highest_hop": 5, "migration_barrier_eV": {"r²SCAN": 1.32, "PBEsol": 1.27, "RPBE": 1.19}}}], "result": {"in the perfect crystal": {"migration_barrier_eV": {"r²SCAN": 0.39, "PBEsol": 0.48, "RPBE": 0.41}}, "along [10-1]": {"migration_barrier_eV": {"r²SCAN": 1.13, "PBEsol": 0.99, "RPBE": 0.99}}, "along the normal to [10-1]": {"migration_barrier_eV": {"r²SCAN": 1.32, "PBEsol": 1.27, "RPBE": 1.19}}, "segregation_energy_eV_negative_if_bound": {"r²SCAN": -1.29, "PBEsol": -1.26, "RPBE": -1.17}, "easiest_top_over_the_lowest_state_in_the_perfect_crystal_eV": {"r²SCAN": -0.16, "PBEsol": -0.27, "RPBE": -0.18}, "easiest_direction_less_the_perfect_crystal_eV": {"r²SCAN": 0.74, "PBEsol": 0.51, "RPBE": 0.58}, "agreement": "The methods agree on the sign. In r²SCAN, PBEsol and RPBE the migration barrier is higher along the boundary. They span 0.23 eV, or 31% of the largest.", "with_the_segregation_energy_counted": {"about": "That difference plus the segregation energy is the change in the activation energy of the flux that this defect carries, while it's dilute and in equilibrium with the perfect crystal. A strongly bound one soon fills its sites, and then gains less. Another defect may carry more.", "easiest_direction_less_the_perfect_crystal_eV": {"r²SCAN": -0.55, "PBEsol": -0.75, "RPBE": -0.58}, "agreement": "The methods agree on the sign. In r²SCAN, PBEsol and RPBE that flux has a lower activation energy along the boundary. They span 0.20 eV, or 27% of the largest."}, "log10_rates": {"about": "The common logarithm of (kT/h) exp(−E/kT), per second, with that migration barrier as E. The prefactor is assumed, and entropies and correlation are left out, so it may be off by a few powers of ten. It's for a defect that is already there.", "at_100_C": {"easiest direction": {"r²SCAN": -2.4, "PBEsol": -0.5, "RPBE": -0.5, "spread": 1.9}, "perfect crystal": {"r²SCAN": 7.6, "PBEsol": 6.4, "RPBE": 7.4, "spread": 1.2}}, "at_400_C": {"easiest direction": {"r²SCAN": 4.7, "PBEsol": 5.7, "RPBE": 5.7, "spread": 1.0}, "perfect crystal": {"r²SCAN": 10.2, "PBEsol": 9.6, "RPBE": 10.1, "spread": 0.6}}}}, "structures": {"of": "the Si vacancy, at the boundary, relaxed in r²SCAN", "cell_A": [[6.2638, 7.4844, 0.0], [-3.5063, 7.4844, 0.0], [0.0, 0.0, 27.4326]], "boundary_at_z_A": 13.72, "symbols": "Ti Ti Ti Ti Ti Ti Ti Ti Si Si Si Si Si Si Si Si Si Si Si Si Si Si Si Si Ti Ti Ti Ti Ti Ti Ti Ti Ti Ti Ti Ti Ti Ti Ti Ti Ti Ti Ti Ti Ti Ti Ti Ti Ti Ti Ti Ti Ti Ti Ti Ti Ti Ti Ti Ti Ti Ti Ti Ti Si Si Si Si Si Si Si Si Si Si Si Si Si Si Si Si Si Si Si Si Si Si Si Si Si Si Si Si Si Si Si Si Si Si Si Si Si Si Si Si Si Si Si Si Si Si Si Si Si Si Si Si Si Si Si Si Si Si Si Si Si Si Si Si Si Si Si Si Si Si Si Si Si Si Si Si Si Si Si", "lowest_form_A": [[1.4, 2.96, 0.41], [2.74, 5.87, 0.96], [4.99, 6.91, 25.63], [3.79, 4.06, 26.09], [2.78, 10.45, 0.41], [4.12, 13.36, 0.96], [6.37, 14.4, 25.63], [5.17, 11.55, 26.09], [5.22, 5.35, 0.4], [2.6, 0.58, 0.45], [0.2, 0.77, 0.92], [3.83, 3.39, 1.12], [1.33, 4.38, 25.55], [2.51, 1.89, 25.68], [2.54, 6.44, 25.9], [4.92, 1.69, 26.01], [6.6, 12.84, 0.4], [3.98, 8.06, 0.45], [1.58, 8.26, 0.92], [5.21, 10.88, 1.12], [2.71, 11.86, 25.55], [3.89, 9.37, 25.68], [3.92, 13.92, 25.9], [6.3, 9.17, 26.01], [5.13, 6.97, 2.63], [5.02, 2.37, 3.24], [2.59, 3.51, 5.0], [3.85, 6.37, 5.55], [0.03, 0.0, 7.27], [1.31, 2.88, 7.87], [3.74, 4.0, 9.56], [5.01, 6.86, 10.16], [1.22, 0.55, 11.94], [2.42, 3.46, 12.39], [4.88, 4.53, 14.13], [3.59, 1.69, 14.56], [1.15, 0.54, 16.35], [1.26, 5.15, 16.91], [3.68, 3.98, 18.69], [2.42, 1.13, 19.23], [6.22, 7.47, 20.97], [4.96, 4.6, 21.54], [2.51, 3.47, 23.23], [1.23, 0.61, 23.86], [6.51, 14.45, 2.63], [6.4, 9.85, 3.24], [3.96, 10.98, 5.0], [5.22, 13.86, 5.55], [1.41, 7.5, 7.29], [2.67, 10.36, 7.88], [5.12, 11.5, 9.54], [6.39, 14.35, 10.13], [2.61, 8.03, 11.96], [3.84, 10.92, 12.38], [6.26, 12.01, 14.13], [4.96, 9.13, 14.64], [2.54, 8.02, 16.33], [2.64, 12.62, 16.93], [5.06, 11.47, 18.69], [3.8, 8.61, 19.24], [7.6, 14.96, 20.97], [6.34, 12.09, 21.53], [3.89, 10.95, 23.24], [2.61, 8.09, 23.86], [2.58, 1.94, 2.67], [1.44, 4.5, 2.74], [3.88, 4.82, 3.24], [2.68, 7.36, 3.31], [1.4, 5.98, 4.98], [3.76, 1.03, 5.03], [1.31, 1.36, 5.53], [5.03, 3.88, 5.59], [3.74, 2.47, 7.24], [2.57, 5.02, 7.31], [5.01, 5.36, 7.83], [2.47, 0.41, 7.91], [2.57, 6.5, 9.54], [4.91, 1.53, 9.71], [2.51, 1.84, 10.19], [1.3, 4.4, 10.14], [4.83, 2.84, 12.0], [3.74, 5.58, 11.96], [1.29, 5.82, 12.26], [1.12, 2.1, 14.12], [3.72, 6.92, 14.17], [6.12, 6.74, 14.59], [2.45, 4.14, 14.82], [3.72, 5.56, 16.37], [4.83, 3.0, 16.42], [2.41, 2.67, 16.91], [3.6, 0.16, 16.95], [4.86, 1.51, 18.66], [2.51, 6.47, 18.7], [4.96, 6.13, 19.21], [1.24, 3.6, 19.26], [2.52, 5.0, 20.91], [3.68, 2.46, 21.0], [1.24, 2.12, 21.5], [3.78, 7.08, 21.57], [3.67, 0.98, 23.24], [1.36, 5.95, 23.27], [3.81, 5.59, 23.77], [4.95, 3.08, 23.83], [3.95, 9.43, 2.67], [2.82, 11.98, 2.73], [5.26, 12.31, 3.24], [4.06, 14.84, 3.31], [2.78, 13.46, 4.97], [5.14, 8.51, 5.02], [2.69, 8.84, 5.53], [6.4, 11.37, 5.58], [5.13, 9.97, 7.24], [3.95, 12.5, 7.31], [6.39, 12.84, 7.8], [3.86, 7.88, 7.88], [3.95, 13.96, 9.54], [6.31, 8.99, 9.59], [3.84, 9.35, 10.08], [2.67, 11.86, 10.17], [6.28, 10.56, 11.87], [5.12, 13.12, 11.99], [5.06, 8.48, 12.17], [2.69, 13.26, 12.27], [2.48, 9.61, 14.13], [5.09, 14.46, 14.14], [7.48, 14.3, 14.49], [3.84, 11.61, 14.82], [5.08, 13.07, 16.33], [6.22, 10.5, 16.43], [3.78, 10.16, 16.92], [4.98, 7.63, 16.99], [6.24, 9.0, 18.66], [3.89, 13.96, 18.71], [6.34, 13.62, 19.2], [2.62, 11.08, 19.27], [3.89, 12.49, 20.92], [5.06, 9.95, 21.0], [2.62, 9.6, 21.5], [5.16, 14.56, 21.56], [5.05, 8.47, 23.24], [2.74, 13.44, 23.27], [5.19, 13.08, 23.77], [6.33, 10.56, 23.83]], "top_of_the_easiest_route_A": [[1.4, 2.96, 0.41], [2.74, 5.87, 0.96], [4.99, 6.91, 25.63], [3.79, 4.06, 26.09], [2.78, 10.45, 0.41], [4.12, 13.36, 0.96], [6.37, 14.4, 25.63], [5.17, 11.55, 26.09], [5.22, 5.35, 0.4], [2.6, 0.58, 0.45], [0.2, 0.77, 0.92], [3.83, 3.39, 1.12], [1.33, 4.38, 25.55], [2.51, 1.89, 25.68], [2.54, 6.44, 25.9], [4.92, 1.69, 26.01], [6.6, 12.84, 0.4], [3.98, 8.06, 0.45], [1.58, 8.26, 0.92], [5.21, 10.88, 1.12], [2.71, 11.86, 25.55], [3.89, 9.37, 25.68], [3.92, 13.92, 25.9], [6.3, 9.17, 26.01], [5.14, 6.97, 2.62], [5.03, 2.37, 3.23], [2.6, 3.51, 4.98], [3.87, 6.38, 5.53], [0.07, 0.02, 7.26], [1.33, 2.89, 7.82], [3.78, 4.01, 9.51], [5.05, 6.88, 10.15], [1.28, 0.55, 11.87], [2.48, 3.39, 12.38], [4.86, 4.46, 14.11], [3.47, 1.63, 14.71], [1.11, 0.53, 16.34], [1.24, 5.14, 16.95], [3.65, 3.99, 18.71], [2.39, 1.11, 19.25], [6.2, 7.47, 20.98], [4.94, 4.6, 21.55], [2.5, 3.46, 23.25], [1.22, 0.6, 23.87], [6.52, 14.45, 2.62], [6.41, 9.85, 3.23], [3.98, 10.99, 4.99], [5.25, 13.86, 5.53], [1.44, 7.5, 7.25], [2.71, 10.37, 7.82], [5.16, 11.5, 9.52], [6.43, 14.36, 10.15], [2.66, 8.02, 11.85], [3.84, 10.88, 12.4], [6.23, 12.0, 14.13], [4.84, 9.05, 14.73], [2.5, 8.05, 16.48], [2.6, 12.62, 16.93], [5.05, 11.47, 18.72], [3.77, 8.6, 19.26], [7.58, 14.95, 20.99], [6.32, 12.08, 21.55], [3.88, 10.95, 23.24], [2.6, 8.09, 23.87], [2.58, 1.94, 2.66], [1.45, 4.5, 2.73], [3.89, 4.83, 3.23], [2.69, 7.36, 3.29], [1.43, 5.98, 4.96], [3.78, 1.03, 5.0], [1.33, 1.36, 5.5], [5.05, 3.89, 5.56], [3.78, 2.49, 7.21], [2.61, 5.03, 7.29], [5.05, 5.37, 7.8], [2.51, 0.41, 7.86], [2.61, 6.49, 9.52], [4.94, 1.52, 9.55], [2.49, 1.89, 10.06], [1.34, 4.4, 10.13], [4.94, 3.05, 11.8], [3.77, 5.51, 11.86], [3.73, 1.0, 12.23], [1.36, 5.82, 12.35], [0.99, 2.11, 14.11], [6.03, 6.73, 14.58], [2.41, 4.14, 14.83], [3.68, 5.63, 16.3], [4.8, 3.0, 16.47], [2.37, 2.68, 16.95], [3.57, 0.12, 16.97], [4.82, 1.52, 18.7], [2.49, 6.46, 18.74], [4.94, 6.13, 19.22], [1.22, 3.6, 19.29], [2.5, 5.0, 20.94], [3.66, 2.46, 21.02], [1.22, 2.11, 21.52], [3.76, 7.08, 21.58], [3.66, 0.98, 23.25], [1.35, 5.95, 23.28], [3.8, 5.59, 23.77], [4.94, 3.08, 23.84], [3.96, 9.43, 2.66], [2.83, 11.98, 2.73], [5.27, 12.31, 3.23], [4.07, 14.84, 3.29], [2.81, 13.47, 4.96], [5.16, 8.51, 5.01], [2.71, 8.85, 5.5], [6.43, 11.38, 5.56], [5.16, 9.97, 7.21], [3.99, 12.51, 7.29], [6.43, 12.86, 7.8], [3.88, 7.89, 7.86], [3.99, 13.98, 9.53], [6.32, 9.02, 9.56], [3.88, 9.38, 10.07], [2.72, 11.88, 10.12], [6.3, 10.55, 11.83], [5.14, 13.06, 11.96], [5.11, 8.47, 12.25], [2.7, 13.27, 12.31], [2.38, 9.47, 14.12], [5.02, 14.37, 14.16], [8.87, 14.37, 14.27], [3.8, 11.54, 14.85], [5.07, 13.04, 16.34], [6.17, 10.48, 16.45], [3.75, 10.17, 16.98], [4.95, 7.62, 17.01], [6.21, 8.99, 18.69], [3.87, 13.95, 18.72], [6.32, 13.62, 19.22], [2.59, 11.09, 19.29], [3.87, 12.49, 20.93], [5.04, 9.94, 21.02], [2.6, 9.6, 21.52], [5.14, 14.56, 21.58], [5.04, 8.47, 23.25], [2.72, 13.44, 23.28], [5.18, 13.08, 23.77], [6.32, 10.56, 23.84]]}, "run_times": ["search for forms and paths on the learned potential PET-MAD (143 atoms): 4,495 s on 16 vCPUs (AMD EPYC).", "r²SCAN relaxations of forms, paths and saddles in the DFT code, 18 runs (95 to 143 atoms): 206 to 978 s each on 8 vCPUs (AMD EPYC, Intel Xeon).", "search for forms and paths on the learned potential PET-MAD, 6 runs (95 to 143 atoms): 2 to 901 s each on 8 vCPUs (AMD EPYC, Intel Xeon).", "r²SCAN single point, with a search for lower electronic states, in the DFT code, 14 runs (143 to 144 atoms): 25 to 39 s each on one H200.", "PBEsol stresses of the perfect crystal, for its lattice, in the DFT code (6 atoms): 76 s on 16 vCPUs (AMD EPYC).", "PBEsol single point, with a search for lower electronic states, in the DFT code, 6 runs (143 to 144 atoms): 15 to 21 s each on one H200.", "RPBE stresses of the perfect crystal, for its lattice, in the DFT code (6 atoms): 59 s on 16 vCPUs (AMD EPYC).", "RPBE single point, with a search for lower electronic states, in the DFT code, 6 runs (143 to 144 atoms): 16 to 22 s each on one H200.", "r²SCAN single point, with a search for lower electronic states, in the DFT code, 8 runs (95 to 96 atoms): 278 to 450 s each on 8 vCPUs (AMD EPYC, Intel Xeon).", "PBEsol single point, with a search for lower electronic states, in the DFT code, 3 runs (95 to 96 atoms): 115 to 183 s each on 8 vCPUs (AMD EPYC).", "RPBE single point, with a search for lower electronic states, in the DFT code, 3 runs (95 to 96 atoms): 99 to 159 s each on 8 vCPUs (AMD EPYC)."]}